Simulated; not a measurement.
{"material": "F-43m BAs(111)B on I4₁/amd HfSiO₄(100)", "family": "junctions of semiconductors and insulators", "design": {"substrate": "HfSiO4", "film": "BAs", "fit": 1}, "method": "One abrupt interface between two stoichiometric slabs in vacuum, at 0 K, with the film strained to the substrate. Indices are on the axes of each space group's standard setting. Each crystal was relaxed beforehand in r²SCAN+rVV10 in VASP. The learned potential PET-MAD ranked its faces and endings, and with D3 chose the arrangement, and but for magnetic metals and some other magnets set the film's thinning and inner displacements and each slab's far face, which DFT holds as they are. r²SCAN+rVV10 in our DFT code (PAW, 480 eV, dipole correction) relaxed up to 6 Å on each side of the interface, and the same atoms of each slab alone, for up to three pairs of endings. The values are those of the pair with the highest work of separation less the cost of its two cuts, which is the potential's less what the bare slabs gain in DFT. Band edges are those of the unstrained bulk crystals in HSE06, plus any spin–orbit shift from r²SCAN in VASP, lined up by the atoms' potentials in each slab's middle, and followed to the interface along any field there.", "check_against_measurements": {"summary": "The valence offsets were compared with published measurements on 103 pairs, whatever face was measured, and the conduction offsets on 40, many of them derived from measured gaps. They were 0.91 and 0.93 eV off (root mean square). Half of the valence offsets were within 0.38 eV, but 19 missed by over 1 eV, and the worst by 3.9 eV. Sorted afterwards, those with a face that is said to be made neutral by a partly filled plane, or with a warning of a field, did no better than predicting no change, and those with a gap of over 6 eV were about 1.2 eV off. The work and the dipole are unchecked. About a fifth of the library was added after this comparison: most of its magnets, ordered alloys and semimetals, every crystal of over 24 atoms, and those with Pr, Nd or a noble gas.", "properties": {"valence offset": {"bar": "missed, with a mean error in a change of 0.92 eV, against a bar of 0.35 and 1.76 for predicting no change", "least_change_taken_as_resolved": "0.95 eV"}, "conduction offset": {"bar": "missed, with a mean error in a change of 0.70 eV, against a bar of 0.35 and 1.42 for predicting no change", "least_change_taken_as_resolved": "0.95 eV"}}}, "known_limit": "Our DFT code often warns that a k-mesh, which is shifted off Γ, lacks the crystal's symmetry. For 107 bulk crystals with that warning, the HSE06 gaps were within 0.1 eV of VASP's. Its effect on the slabs is untested.", "warnings": ["Nothing tests how far the two crystals would react in time, or whether this interface could be grown. Other faces, endings or oxygen contents can give very different values."], "caution": "Some of these results are doubtful; see the notes after them.", "substrate": {"formula": "HfSiO4", "space_group": "I4_1/amd", "lattice_lengths_A": [6.557, 6.557, 5.963], "face": "(100)", "cells_in_the_ending": 1, "outer_planes_before_relaxing": "O₂, Hf₂Si₂O₄ at 1.2 Å, O₂ at 2.4 Å", "on_the_relaxed_bare_face": "each element's outermost atom lies at a depth of 0.0 Å for O, 1.1 Å for Si and 1.2 Å for Hf", "hse06_gap_eV": 7.29, "r2scan_rvv10_gap_without_spin_orbit_coupling_eV": 6.06, "spin_orbit_coupling_included": true, "bare_ionisation_energy_eV": 9.15, "bare_electron_affinity_eV": 1.86}, "film": {"formula": "BAs", "space_group": "F-43m", "lattice_lengths_A": [4.78, 4.78, 4.78], "face": "(111)B", "cells_in_the_ending": 4, "outer_planes_before_relaxing": "B, As₄ at 2.1 Å, B₄ at 2.8 Å", "on_the_relaxed_bare_face": "each element's outermost atom lies at a depth of 0.0 Å for B and 0.5 Å for As", "note": "The lattice lengths are the unstrained crystal's, and the bare levels the strained film's.", "hse06_gap_eV": 1.75, "r2scan_rvv10_gap_without_spin_orbit_coupling_eV": 1.34, "spin_orbit_coupling_included": true, "bare_ionisation_energy_eV": 5.27, "bare_electron_affinity_eV": 3.51}, "fit": "8 cells of BAs(111)B on 2 of HfSiO₄(100), with [10-1] along [010], in 78.2 Å² and 272 atoms; the film is strained by +1.8% and −3.0% in the plane and +0.3% along its normal", "values": {"valence_offset_eV": 5.08, "conduction_offset_eV": -0.46, "work_of_separation_J_per_m2": 0.9, "shortest_distance_across_A": 1.35, "interface_dipole_eV": 1.19, "alignment": "straddling (type I), with the lower conduction edge in BAs and the higher valence edge in BAs"}, "standard_errors": {}, "definitions": {"valence_offset_eV": "The film's valence edge less the substrate's.", "conduction_offset_eV": "The film's conduction edge less the substrate's.", "work_of_separation_J_per_m2": "The energy to part the interface into two relaxed slabs, with the film still strained.", "shortest_distance_across_A": "The shortest distance between an atom of the substrate and one of the film.", "interface_dipole_eV": "How far joining raises the film's levels against the substrate's, from where a common vacuum level puts them."}, "search": ["the learned potential PET-MAD, with D3's dispersion, relaxed 32 placings of 2 pairs of endings, and has a work of separation of 1.06 J/m² for this one", "HfSiO₄ ends, before relaxing and in one cell of its face, in O₂, Hf₂Si₂O₄ at 1.2 Å, O₂ at 2.4 Å", "BAs(111)B is made neutral by a partly filled outer plane, and ends, before relaxing and in 4 cells of its face, in B, As₄ at 2.1 Å, B₄ at 2.8 Å"], "other_endings": ["in the same DFT with BAs ending in As₃, B₄ at 0.7 Å, As₄ at 2.8 Å, which ranks 0.08 J/m² behind: valence offset +3.98 eV, conduction offset −1.56 eV, dipole +0.75 eV and work of separation 0.70 J/m², with a bare ionisation energy of 5.93 eV for BAs and As–O nearest across (its joined cell's furthest atom, of B, moved 0.93 Å; less sure, for states deep in a bare slab's gap)"], "bonding": "shortest distance across 1.35 Å (B–O, the film's atom first); contacts within 1.17 times their covalent radii and 0.7 Å of both atoms' shortest: B–O 2.6 per nm² at 1.35–1.41 Å, As–Hf 2.6 per nm² at 3.23–3.36 Å", "structure": {"cell_A": [[0.0, 6.557, 0.0], [-11.925, 0.0, 0.0], [0.0, 0.0, 56.0]], "symbols": "O O Hf Hf Si Si O O O O O O O O Hf Hf Si Si O O O O O O O O Hf Hf Si Si O O O O O O O O Hf Hf Si Si O O O O O O O O Hf Hf Si Si O O O O O O O O Hf Hf Si Si O O O O O O O O Hf Hf Si Si O O O O O O O O Hf Hf Si Si O O O O O O O O Hf Hf Si Si O O O O O O O O Hf Hf Si Si O O O O O O O O Hf Hf Si Si O O O O O O O O Hf Hf Si Si O O O O O O B B B As As As As B B B B As As As As B B B B As As As As B B B B As As As As B B B B As As As As B B B B As As As As B B B B As As As As B B B B As As As As B B B B As As As As B B B B As As As As B B B B As As As As B B B B As As As As B B B B As As As As B B B B As As As As B B B B As As As As B B B B As As As As B", "substrate_atoms": 144, "positions_from_the_learned_potential_A": [[-1.24, 3.28, 7.59], [-0.25, 0.0, 7.59], [-4.54, 6.56, 8.82], [-2.91, 3.28, 8.82], [-6.0, 3.28, 8.64], [-1.46, 6.55, 8.64], [-4.85, 2.09, 8.64], [-2.6, 1.18, 8.64], [-4.85, 4.46, 8.64], [-2.6, 5.37, 8.64], [-0.48, 6.56, 9.99], [-1.02, 3.28, 9.99], [-4.08, 6.56, 10.84], [-3.38, 3.28, 10.84], [-1.47, 3.28, 12.04], [-5.98, 6.56, 12.04], [-2.99, 6.56, 12.05], [-4.46, 3.28, 12.05], [-1.92, 5.34, 12.06], [-5.53, 4.49, 12.06], [-1.92, 1.21, 12.06], [-5.54, 2.06, 12.06], [-3.4, 3.28, 13.27], [-4.06, 6.56, 13.27], [-1.08, 3.28, 14.12], [-0.41, 6.56, 14.12], [-4.47, 6.56, 15.33], [-2.98, 3.28, 15.33], [-5.96, 3.28, 15.33], [-1.49, 6.56, 15.33], [-4.89, 2.07, 15.33], [-2.57, 1.21, 15.33], [-4.89, 4.49, 15.33], [-2.57, 5.34, 15.33], [-0.41, 0.0, 16.55], [-1.08, 3.28, 16.55], [-4.06, 6.56, 17.4], [-3.4, 3.28, 17.4], [-1.49, 3.28, 18.61], [-5.96, 6.56, 18.61], [-2.98, 6.56, 18.61], [-4.47, 3.28, 18.61], [-1.9, 5.34, 18.61], [-5.55, 4.49, 18.61], [-1.9, 1.21, 18.61], [-5.55, 2.07, 18.61], [-3.4, 3.28, 19.82], [-4.06, 6.56, 19.82], [-1.08, 3.28, 20.68], [-0.41, 6.56, 20.68], [-4.47, 0.0, 21.87], [-2.99, 3.28, 21.83], [-5.98, 3.28, 21.89], [-1.5, 0.0, 21.87], [-4.9, 2.07, 21.91], [-2.55, 1.22, 21.89], [-4.9, 4.49, 21.91], [-2.55, 5.34, 21.88], [-0.45, 0.0, 23.13], [-1.03, 3.28, 23.13], [-4.0, 6.56, 23.94], [-3.37, 3.28, 23.93], [-1.42, 3.28, 25.11], [-5.91, 0.0, 25.18], [-3.03, 6.56, 25.25], [-4.52, 3.28, 25.05], [-1.89, 5.35, 25.28], [-5.58, 4.48, 25.18], [-1.9, 1.21, 25.28], [-5.58, 2.08, 25.18], [-3.39, 3.28, 26.26], [-4.18, 0.0, 26.35], [-7.2, 3.28, 7.59], [-6.21, 0.0, 7.59], [-10.51, 6.56, 8.82], [-8.87, 3.28, 8.82], [-0.04, 3.28, 8.64], [-7.42, 6.55, 8.64], [-10.82, 2.09, 8.64], [-8.56, 1.18, 8.64], [-10.82, 4.46, 8.64], [-8.56, 5.37, 8.64], [-6.44, 6.56, 9.99], [-6.98, 3.28, 9.99], [-10.04, 6.56, 10.84], [-9.34, 3.28, 10.84], [-7.43, 3.28, 12.04], [-0.02, 6.56, 12.04], [-8.95, 6.56, 12.05], [-10.43, 3.28, 12.05], [-7.88, 5.34, 12.06], [-11.5, 4.49, 12.06], [-7.88, 1.21, 12.06], [-11.5, 2.06, 12.06], [-9.36, 3.28, 13.27], [-10.02, 6.56, 13.27], [-7.04, 3.28, 14.12], [-6.38, 6.56, 14.12], [-10.43, 6.56, 15.33], [-8.94, 3.28, 15.33], [-11.92, 3.28, 15.33], [-7.45, 6.56, 15.33], [-10.85, 2.07, 15.33], [-8.53, 1.21, 15.33], [-10.85, 4.49, 15.33], [-8.53, 5.34, 15.33], [-6.38, 0.0, 16.55], [-7.04, 3.28, 16.55], [-10.02, 6.56, 17.4], [-9.36, 3.28, 17.4], [-7.45, 3.28, 18.61], [-11.92, 6.56, 18.61], [-8.94, 6.56, 18.61], [-10.43, 3.28, 18.61], [-7.87, 5.34, 18.61], [-11.51, 4.49, 18.61], [-7.87, 1.21, 18.61], [-11.51, 2.07, 18.61], [-9.36, 3.28, 19.82], [-10.02, 6.56, 19.82], [-7.04, 3.28, 20.68], [-6.38, 6.56, 20.68], [-10.42, 0.0, 21.84], [-8.95, 3.28, 21.87], [-11.91, 3.28, 21.87], [-7.44, 6.56, 21.89], [-10.86, 2.06, 21.89], [-8.52, 1.21, 21.91], [-10.86, 4.5, 21.89], [-8.52, 5.35, 21.91], [-6.36, 0.0, 23.12], [-7.05, 3.28, 23.11], [-10.04, 0.0, 23.95], [-9.4, 3.28, 23.95], [-7.51, 3.28, 25.16], [-0.06, 0.0, 25.12], [-8.91, 0.0, 25.08], [-10.38, 3.28, 25.27], [-7.85, 5.36, 25.2], [-11.51, 4.48, 25.28], [-7.85, 1.2, 25.2], [-11.51, 2.08, 25.28], [-9.21, 3.28, 26.36], [-10.06, 0.0, 26.29], [-2.84, 3.35, 48.39], [-5.71, 4.93, 48.41], [-2.84, 6.5, 48.39], [-4.81, 0.15, 48.24], [-1.67, 4.93, 48.27], [-4.82, 3.14, 48.24], [-1.79, 1.65, 48.19], [-1.78, 4.92, 46.1], [-4.77, 0.02, 46.1], [-1.78, 1.65, 46.05], [-4.77, 3.27, 46.1], [-3.75, 1.65, 45.39], [-6.73, 3.28, 45.39], [-3.75, 4.92, 45.41], [-6.73, 0.01, 45.4], [-6.73, 3.28, 43.34], [-3.74, 1.64, 43.34], [-6.73, 0.0, 43.34], [-3.74, 4.92, 43.34], [-2.73, 3.28, 42.64], [-5.71, 4.92, 42.64], [-2.73, 0.0, 42.64], [-5.71, 1.64, 42.64], [-5.73, 4.92, 40.57], [-2.75, 3.28, 40.57], [-5.73, 1.64, 40.57], [-2.75, 0.0, 40.57], [-1.74, 4.92, 39.87], [-4.72, 0.0, 39.87], [-1.74, 1.64, 39.87], [-4.72, 3.28, 39.87], [-4.74, 0.0, 37.8], [-1.76, 4.92, 37.8], [-4.74, 3.28, 37.8], [-1.76, 1.64, 37.8], [-6.71, 3.28, 37.1], [-3.73, 1.64, 37.1], [-6.71, 0.0, 37.1], [-3.73, 4.92, 37.1], [-3.74, 1.64, 35.03], [-0.76, 0.0, 35.03], [-3.74, 4.92, 35.03], [-0.76, 3.28, 35.03], [-5.71, 4.92, 34.34], [-2.73, 3.28, 34.34], [-5.71, 1.64, 34.34], [-2.73, 0.0, 34.34], [-2.72, 3.28, 32.28], [-5.71, 4.95, 32.29], [-2.71, 0.0, 32.24], [-5.71, 1.61, 32.29], [-4.68, 0.0, 31.5], [-1.68, 4.91, 31.56], [-4.73, 3.28, 31.71], [-1.68, 1.65, 31.56], [-1.65, 4.89, 29.48], [-4.72, 6.56, 29.33], [-1.65, 1.66, 29.48], [-4.78, 3.28, 29.75], [-3.67, 1.74, 28.92], [-0.67, 0.0, 28.68], [-3.67, 4.81, 28.92], [-0.72, 3.28, 28.58], [-3.56, 3.28, 27.6], [-8.8, 0.07, 48.39], [-11.67, 1.65, 48.41], [-8.8, 3.22, 48.39], [-10.78, 3.43, 48.24], [-7.63, 1.65, 48.27], [-10.78, 6.42, 48.24], [-7.75, 4.93, 48.19], [-7.74, 1.65, 46.1], [-10.73, 3.3, 46.1], [-7.74, 4.92, 46.05], [-10.73, 6.55, 46.1], [-9.71, 4.93, 45.39], [-0.77, 0.0, 45.39], [-9.72, 1.65, 45.41], [-0.77, 3.29, 45.4], [-0.76, 0.0, 43.34], [-9.71, 4.92, 43.34], [-0.76, 3.28, 43.34], [-9.71, 1.64, 43.34], [-8.7, 0.0, 42.64], [-11.68, 1.64, 42.64], [-8.7, 3.28, 42.64], [-11.68, 4.92, 42.64], [-11.69, 1.64, 40.57], [-8.71, 0.0, 40.57], [-11.69, 4.92, 40.57], [-8.71, 3.28, 40.57], [-7.7, 1.64, 39.87], [-10.68, 3.28, 39.87], [-7.7, 4.92, 39.87], [-10.68, 0.0, 39.87], [-10.7, 3.28, 37.8], [-7.72, 1.64, 37.8], [-10.7, 0.0, 37.8], [-7.72, 4.92, 37.8], [-0.75, 0.0, 37.1], [-9.69, 4.92, 37.1], [-0.75, 3.28, 37.1], [-9.69, 1.64, 37.1], [-9.71, 4.92, 35.03], [-6.73, 3.28, 35.03], [-9.71, 1.64, 35.03], [-6.73, 0.0, 35.03], [-11.68, 1.64, 34.34], [-8.7, 0.0, 34.34], [-11.68, 4.92, 34.34], [-8.7, 3.28, 34.34], [-8.68, 0.0, 32.27], [-11.67, 1.67, 32.29], [-8.67, 3.28, 32.23], [-11.67, 4.89, 32.29], [-10.65, 3.28, 31.5], [-7.65, 1.63, 31.54], [-10.69, 0.0, 31.7], [-7.65, 4.93, 31.54], [-7.6, 1.61, 29.46], [-10.69, 3.28, 29.3], [-7.6, 4.95, 29.46], [-10.73, 0.0, 29.72], [-9.61, 5.0, 28.9], [-6.63, 3.28, 28.68], [-9.6, 1.55, 28.9], [-6.65, 0.0, 28.56], [-9.8, 6.56, 27.63]], "relaxed_positions_A": [[-1.24, 3.28, 7.59], [-0.25, 0.0, 7.59], [-4.54, 6.56, 8.82], [-2.91, 3.28, 8.82], [-6.0, 3.28, 8.64], [-1.46, 6.55, 8.64], [-4.85, 2.09, 8.64], [-2.6, 1.18, 8.64], [-4.85, 4.46, 8.64], [-2.6, 5.37, 8.64], [-0.48, 6.56, 9.99], [-1.02, 3.28, 9.99], [-4.08, 6.56, 10.84], [-3.38, 3.28, 10.84], [-1.47, 3.28, 12.04], [-5.98, 6.56, 12.04], [-2.99, 6.56, 12.05], [-4.46, 3.28, 12.05], [-1.92, 5.34, 12.06], [-5.53, 4.49, 12.06], [-1.92, 1.21, 12.06], [-5.54, 2.06, 12.06], [-3.4, 3.28, 13.27], [-4.06, 6.56, 13.27], [-1.08, 3.28, 14.12], [-0.41, 6.56, 14.12], [-4.47, 6.56, 15.33], [-2.98, 3.28, 15.33], [-5.96, 3.28, 15.33], [-1.49, 6.56, 15.33], [-4.89, 2.07, 15.33], [-2.57, 1.21, 15.33], [-4.89, 4.49, 15.33], [-2.57, 5.34, 15.33], [-0.41, 0.0, 16.55], [-1.08, 3.28, 16.55], [-4.06, 6.56, 17.4], [-3.4, 3.28, 17.4], [-1.49, 3.28, 18.61], [-5.96, 6.56, 18.61], [-2.98, 6.56, 18.61], [-4.47, 3.28, 18.61], [-1.9, 5.34, 18.61], [-5.55, 4.49, 18.61], [-1.9, 1.21, 18.61], [-5.55, 2.07, 18.61], [-3.4, 3.28, 19.82], [-4.06, 6.56, 19.82], [-1.08, 3.28, 20.68], [-0.41, 6.56, 20.68], [-4.48, 0.0, 21.9], [-2.99, 3.28, 21.86], [-5.98, 3.28, 21.9], [-1.5, 0.0, 21.88], [-4.9, 2.07, 21.89], [-2.56, 1.22, 21.87], [-4.9, 4.49, 21.89], [-2.56, 5.34, 21.87], [-0.44, 0.0, 23.13], [-1.06, 3.28, 23.12], [-4.0, 6.56, 23.91], [-3.4, 3.28, 23.9], [-1.44, 3.28, 25.14], [-5.95, 0.0, 25.26], [-3.04, 6.56, 25.23], [-4.56, 3.28, 25.01], [-1.91, 5.35, 25.26], [-5.6, 4.49, 25.11], [-1.91, 1.21, 25.26], [-5.6, 2.07, 25.11], [-3.44, 3.28, 26.21], [-4.18, 0.0, 26.33], [-7.2, 3.28, 7.59], [-6.21, 0.0, 7.59], [-10.51, 6.56, 8.82], [-8.87, 3.28, 8.82], [-0.04, 3.28, 8.64], [-7.42, 6.55, 8.64], [-10.82, 2.09, 8.64], [-8.56, 1.18, 8.64], [-10.82, 4.46, 8.64], [-8.56, 5.37, 8.64], [-6.44, 6.56, 9.99], [-6.98, 3.28, 9.99], [-10.04, 6.56, 10.84], [-9.34, 3.28, 10.84], [-7.43, 3.28, 12.04], [-0.02, 6.56, 12.04], [-8.95, 6.56, 12.05], [-10.43, 3.28, 12.05], [-7.88, 5.34, 12.06], [-11.5, 4.49, 12.06], [-7.88, 1.21, 12.06], [-11.5, 2.06, 12.06], [-9.36, 3.28, 13.27], [-10.02, 6.56, 13.27], [-7.04, 3.28, 14.12], [-6.38, 6.56, 14.12], [-10.43, 6.56, 15.33], [-8.94, 3.28, 15.33], [-11.92, 3.28, 15.33], [-7.45, 6.56, 15.33], [-10.85, 2.07, 15.33], [-8.53, 1.21, 15.33], [-10.85, 4.49, 15.33], [-8.53, 5.34, 15.33], [-6.38, 0.0, 16.55], [-7.04, 3.28, 16.55], [-10.02, 6.56, 17.4], [-9.36, 3.28, 17.4], [-7.45, 3.28, 18.61], [-11.92, 6.56, 18.61], [-8.94, 6.56, 18.61], [-10.43, 3.28, 18.61], [-7.87, 5.34, 18.61], [-11.51, 4.49, 18.61], [-7.87, 1.21, 18.61], [-11.51, 2.07, 18.61], [-9.36, 3.28, 19.82], [-10.02, 6.56, 19.82], [-7.04, 3.28, 20.68], [-6.38, 6.56, 20.68], [-10.43, 0.0, 21.89], [-8.95, 3.28, 21.89], [-11.92, 3.28, 21.88], [-7.44, 6.56, 21.91], [-10.86, 2.06, 21.88], [-8.53, 1.21, 21.9], [-10.86, 4.5, 21.88], [-8.53, 5.35, 21.9], [-6.37, 0.0, 23.13], [-7.07, 3.28, 23.11], [-10.04, 0.0, 23.97], [-9.41, 3.28, 23.93], [-7.52, 3.28, 25.2], [-0.08, 0.0, 25.18], [-8.95, 0.0, 25.16], [-10.41, 3.28, 25.23], [-7.88, 5.35, 25.23], [-11.53, 4.48, 25.22], [-7.88, 1.2, 25.23], [-11.53, 2.08, 25.22], [-9.25, 3.28, 26.33], [-10.14, 0.0, 26.34], [-2.62, 3.35, 48.26], [-5.49, 4.92, 48.28], [-2.62, 6.5, 48.26], [-4.6, 0.15, 48.11], [-1.45, 4.92, 48.14], [-4.6, 3.14, 48.11], [-1.57, 1.65, 48.06], [-1.56, 4.92, 45.97], [-4.55, 0.02, 45.97], [-1.56, 1.64, 45.92], [-4.55, 3.27, 45.97], [-3.53, 1.64, 45.26], [-6.51, 3.28, 45.26], [-3.54, 4.92, 45.28], [-6.51, 0.01, 45.26], [-6.51, 3.28, 43.21], [-3.53, 1.64, 43.21], [-6.51, 0.0, 43.21], [-3.53, 4.92, 43.21], [-2.52, 3.28, 42.51], [-5.5, 4.92, 42.51], [-2.52, 0.0, 42.51], [-5.5, 1.64, 42.51], [-5.51, 4.92, 40.44], [-2.53, 3.28, 40.44], [-5.51, 1.64, 40.44], [-2.53, 0.0, 40.44], [-1.52, 4.92, 39.74], [-4.5, 0.0, 39.74], [-1.52, 1.64, 39.74], [-4.5, 3.28, 39.74], [-4.52, 0.0, 37.67], [-1.54, 4.92, 37.67], [-4.52, 3.28, 37.67], [-1.54, 1.64, 37.67], [-6.49, 3.28, 36.97], [-3.51, 1.64, 36.97], [-6.49, 0.0, 36.97], [-3.51, 4.92, 36.97], [-3.53, 1.64, 34.9], [-0.55, 0.0, 34.9], [-3.53, 4.92, 34.9], [-0.55, 3.28, 34.9], [-5.5, 4.92, 34.21], [-2.52, 3.28, 34.21], [-5.5, 1.64, 34.21], [-2.52, 0.0, 34.21], [-2.51, 3.28, 32.14], [-5.5, 4.94, 32.16], [-2.5, 0.0, 32.12], [-5.5, 1.62, 32.16], [-4.48, 0.0, 31.39], [-1.47, 4.92, 31.45], [-4.52, 3.28, 31.55], [-1.47, 1.64, 31.45], [-1.45, 4.9, 29.4], [-4.54, 6.56, 29.23], [-1.45, 1.65, 29.4], [-4.58, 3.28, 29.56], [-3.44, 1.71, 28.83], [-0.55, 0.0, 28.51], [-3.44, 4.85, 28.83], [-0.58, 3.28, 28.48], [-3.35, 3.28, 27.56], [-8.59, 0.07, 48.26], [-11.46, 1.64, 48.28], [-8.58, 3.22, 48.26], [-10.56, 3.43, 48.11], [-7.41, 1.64, 48.14], [-10.56, 6.42, 48.11], [-7.53, 4.92, 48.06], [-7.53, 1.64, 45.97], [-10.51, 3.29, 45.97], [-7.52, 4.92, 45.92], [-10.51, 6.55, 45.97], [-9.49, 4.92, 45.26], [-0.55, -0.0, 45.26], [-9.5, 1.64, 45.28], [-0.55, 3.29, 45.26], [-0.55, 0.0, 43.21], [-9.49, 4.92, 43.21], [-0.55, 3.28, 43.21], [-9.49, 1.64, 43.21], [-8.48, 0.0, 42.51], [-11.46, 1.64, 42.51], [-8.48, 3.28, 42.51], [-11.46, 4.92, 42.51], [-11.48, 1.64, 40.44], [-8.5, 0.0, 40.44], [-11.48, 4.92, 40.44], [-8.5, 3.28, 40.44], [-7.48, 1.64, 39.74], [-10.47, 3.28, 39.74], [-7.48, 4.92, 39.74], [-10.47, 0.0, 39.74], [-10.48, 3.28, 37.67], [-7.5, 1.64, 37.67], [-10.48, 0.0, 37.67], [-7.5, 4.92, 37.67], [-0.53, 0.0, 36.97], [-9.47, 4.92, 36.97], [-0.53, 3.28, 36.97], [-9.47, 1.64, 36.97], [-9.49, 4.92, 34.9], [-6.51, 3.28, 34.9], [-9.49, 1.64, 34.9], [-6.51, 0.0, 34.9], [-11.46, 1.64, 34.21], [-8.48, 0.0, 34.21], [-11.46, 4.92, 34.21], [-8.48, 3.28, 34.21], [-8.47, 0.0, 32.13], [-11.45, 1.65, 32.15], [-8.46, 3.28, 32.1], [-11.45, 4.9, 32.15], [-10.45, 3.28, 31.38], [-7.43, 1.63, 31.43], [-10.47, 0.0, 31.49], [-7.43, 4.93, 31.43], [-7.38, 1.62, 29.37], [-10.52, 3.28, 29.21], [-7.38, 4.94, 29.37], [-10.53, 0.0, 29.47], [-9.36, 4.94, 28.77], [-6.48, 3.28, 28.53], [-9.36, 1.61, 28.77], [-6.46, 0.0, 28.45], [-9.73, 6.56, 27.69]], "largest_force_eV_per_A": 0.063}, "notes_on_the_results": {"warnings": ["Alone, the slab of BAs has states deep in its gap, as a face that isn't fully reconstructed does. Its bare levels, the dipole and the work may therefore be far from a real surface's, and so may the line-up where the crystals hardly bond.", "The joined cell has rearranged, moving an atom of B in BAs by 2.0 Å, and another search could end elsewhere.", "Alone, the slab of BAs has rearranged, moving an atom of B by 2.3 Å. Its bare levels are that slab's, and the work is measured against it."]}, "run_times": ["structure search with the learned potential PET-MAD and D3 (272 atoms): 880 s on 16 vCPUs (AMD EPYC).", "r²SCAN+rVV10 potentials and edges of a bulk crystal in our DFT code, 2 runs (2 to 12 atoms): 4 to 7 s each on 16 vCPUs (AMD EPYC).", "HSE06 band edges of a bulk crystal in our DFT code, 2 runs (2 to 12 atoms): 8 to 29 s each on 16 vCPUs (Intel Xeon).", "r²SCAN+rVV10 relaxation of a slab in our DFT code, 5 runs (128 to 272 atoms): 124 to 2,779 s each on 16 vCPUs (AMD EPYC, Intel Xeon).", "r²SCAN+rVV10 single point of a slab in our DFT code, 5 runs (128 to 272 atoms): 77 to 525 s each on 16 vCPUs (AMD EPYC, Intel Xeon)."]}